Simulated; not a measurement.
{"material": "P6₃/mmc Zn(0001) on Pnma YCuS₂(001)", "family": "metals on semiconductors and insulators", "design": {"substrate": "YCuS2", "film": "Zn", "fit": 1}, "method": "One abrupt interface between two stoichiometric slabs in vacuum, at 0 K, with the film strained to the substrate. Indices are on the axes of each space group's standard setting. Each crystal was relaxed beforehand in r²SCAN+rVV10 in VASP. The learned potential PET-MAD ranked its faces and endings, and with D3 chose the arrangement, and but for magnetic metals and some other magnets set the film's thinning and inner displacements and each slab's far face, which DFT holds as they are. r²SCAN+rVV10 in our DFT code (PAW, 480 eV, dipole correction) relaxed up to 6 Å on each side of the interface, and the same atoms of each slab alone, for up to three pairs of endings. The values are those of the pair with the highest work of separation less the cost of its two cuts, which is the potential's less what the bare slabs gain in DFT. Band edges are those of the unstrained bulk crystals in HSE06, plus any spin–orbit shift from r²SCAN in VASP, lined up by the atoms' potentials in each slab's middle, and followed to the interface along any field there.", "check_against_measurements": {"summary": "The barriers were compared with published measurements on 249 pairs, whatever face was measured and with a pair's two barriers related by its measured gap, and were 0.45 eV off for electrons and 0.53 for holes (root mean square), with the largest misses on wide gaps. Their differences between two substrates under one metal beat predicting none, though for electrons only narrowly without the gaps of over 5 eV, but those between two metals on one substrate didn't: they were 0.44 eV off against 0.38, though 70% of those measured at 0.2 eV or more had the right sign. The works were compared with those of 62 pairs, mostly from liquid drops on ceramics or glass and then raised by 28% (the median by which the solid metals' calculated surface energies exceed their liquids' measured surface tensions), and were 0.76 J/m² too high on average, most of all on nitrides, SiC and diamond, and their differences were worse than predicting none (1.04 against 0.54 J/m²). The dipole is unchecked. Where two metals' barriers were calculated to differ by 0.65 eV or more, the measured difference was typically a third of that, so a ranking of metals is the calculation's, and may not hold in real contacts. The 25 electron barriers that were calculated at 0.6 eV or less, with 1.5 eV or more for holes, were 0.5 eV too low on average. About a fifth of the library was added after this comparison: most of its magnets, ordered alloys and semimetals, every crystal of over 24 atoms, and those with Pr, Nd or a noble gas. Eleven electron barriers with those metals, seven of them Cr's, were then 0.77 eV off, or 0.43 without Cr on BN, which was 2.2 eV too low. Three more were stopped unfinished.", "properties": {"electron barrier": {"bar": "missed, with an error in a change of substrate of 0.63 eV, against a bar of 0.40 and 1.31 for predicting no change", "least_change_taken_as_resolved": "0.65 eV"}, "hole barrier": {"bar": "missed, with an error in a change of substrate of 0.80 eV, against a bar of 0.40 and 1.71 for predicting no change", "least_change_taken_as_resolved": "0.8 eV"}}, "failed": {"a barrier's change between two metals on one substrate": "an error of 0.44 eV, against a bar of 0.40 and 0.38 for predicting no change", "work of separation": "an error in a change of 1.04 J/m², against a bar of 0.45 and 0.54 for predicting no change"}}, "warnings": ["Nothing tests how far the two crystals would react in time, or whether this interface could be grown. Other faces, endings or oxygen contents can give very different values."], "caution": "Some of these results are doubtful; see the notes after them.", "substrate": {"formula": "YCuS2", "space_group": "Pnma", "lattice_lengths_A": [13.398, 3.93, 6.229], "face": "(001)", "cells_in_the_ending": 1, "outer_planes_before_relaxing": "Cu, S₂ at 0.8 Å, Y₂ at 2.3 Å (the cut goes through a plane of S₄, and leaves it partly filled, with S₂)", "on_the_relaxed_bare_face": "each element's outermost atom lies at a depth of 0.0 Å for Cu, 0.3 Å for S and 1.8 Å for Y", "hse06_gap_eV": 2.65, "r2scan_rvv10_gap_without_spin_orbit_coupling_eV": 1.89, "spin_orbit_coupling_included": true, "bare_ionisation_energy_eV": 6.17, "bare_electron_affinity_eV": 3.51}, "film": {"formula": "Zn", "space_group": "P6_3/mmc", "lattice_lengths_A": [2.628, 2.628, 4.727], "face": "(0001)", "cells_in_the_ending": 1, "outer_planes_before_relaxing": "Zn, Zn at 2.4 Å", "note": "The lattice lengths are the unstrained crystal's, and the bare levels the strained film's.", "bare_work_function_eV": 4.31}, "fit": "18 cells of Zn(0001) on 2 of YCuS₂(001), with [11-20] along [010], in 105.3 Å² and 186 atoms; the film is strained by −0.3% and −1.9% in the plane and +2.7% along its normal", "values": {"electron_barrier_eV": 0.71, "hole_barrier_eV": 1.94, "work_of_separation_J_per_m2": 0.48, "shortest_distance_across_A": 2.44, "interface_dipole_eV": 0.09}, "standard_errors": {}, "definitions": {"electron_barrier_eV": "The substrate's conduction edge less the Fermi level.", "hole_barrier_eV": "The Fermi level less the substrate's valence edge.", "work_of_separation_J_per_m2": "The energy to part the interface into two relaxed slabs, with the film still strained.", "shortest_distance_across_A": "The shortest distance between an atom of the substrate and one of the film.", "interface_dipole_eV": "How far joining raises the film's levels against the substrate's, from where a common vacuum level puts them."}, "search": ["the learned potential PET-MAD, with D3's dispersion, relaxed 32 placings, and has a work of separation of 0.62 J/m² for this one", "YCuS₂ ends, before relaxing and in one cell of its face, in Cu, S₂ at 0.8 Å, Y₂ at 2.3 Å (the cut goes through a plane of S₄, and leaves it partly filled, with S₂)", "Zn ends, before relaxing and in one cell of its face, in Zn, Zn at 2.4 Å"], "other_endings": [], "bonding": "shortest distance across 2.44 Å (Zn–Cu, the film's atom first); contacts within 1.17 times their covalent radii and 0.7 Å of both atoms' shortest: Zn–Cu 5.7 per nm² at 2.44–2.56 Å, Zn–S 1.9 per nm² at 2.59–2.65 Å", "structure": {"cell_A": [[7.86, 0.0, 0.0], [0.0, 13.398, 0.0], [0.0, 0.0, 44.8]], "symbols": "Cu S S Y Y Cu S S S S Cu Y Y Cu S S S S Cu Y Y Cu S S S S Cu Y Y Cu S S S S Cu Y Y Cu S S S S Cu Y Y S S Cu Cu S S Y Y Cu S S S S Cu Y Y Cu S S S S Cu Y Y Cu S S S S Cu Y Y Cu S S S S Cu Y Y Cu S S S S Cu Y Y S S Cu Zn Zn Zn Zn Zn Zn Zn Zn Zn Zn Zn Zn Zn Zn Zn Zn Zn Zn Zn Zn Zn Zn Zn Zn Zn Zn Zn Zn Zn Zn Zn Zn Zn Zn Zn Zn Zn Zn Zn Zn Zn Zn Zn Zn Zn Zn Zn Zn Zn Zn Zn Zn Zn Zn Zn Zn Zn Zn Zn Zn Zn Zn Zn Zn Zn Zn Zn Zn Zn Zn Zn Zn Zn Zn Zn Zn Zn Zn Zn Zn Zn Zn Zn Zn Zn Zn Zn Zn Zn Zn", "substrate_atoms": 96, "positions_from_the_learned_potential_A": [[2.94, 6.17, 6.62], [0.98, 7.31, 7.01], [2.94, 3.99, 6.92], [2.94, 8.26, 8.7], [0.98, 4.75, 8.43], [0.98, 0.52, 9.76], [0.98, 9.41, 10.06], [2.94, 6.09, 10.15], [2.95, 12.85, 10.14], [0.98, 2.71, 10.2], [0.98, 7.27, 10.95], [0.98, 11.58, 11.68], [2.95, 1.8, 11.77], [2.95, 6.09, 12.49], [2.95, 10.66, 13.21], [0.98, 0.51, 13.27], [0.98, 7.21, 13.29], [2.95, 3.96, 13.34], [2.95, 12.78, 14.07], [2.95, 8.49, 14.81], [0.98, 4.91, 14.86], [0.98, 0.62, 15.6], [0.98, 9.43, 16.33], [2.95, 6.18, 16.38], [2.95, 12.88, 16.41], [0.98, 2.73, 16.46], [0.98, 7.32, 17.18], [0.98, 11.6, 17.92], [2.95, 1.79, 17.98], [2.95, 6.08, 18.72], [2.95, 10.66, 19.44], [0.98, 0.51, 19.49], [0.98, 7.21, 19.52], [2.95, 3.96, 19.57], [2.94, 12.8, 20.26], [2.96, 8.49, 21.0], [0.98, 4.91, 21.09], [1.0, 0.61, 21.82], [0.98, 9.4, 22.55], [2.95, 6.15, 22.67], [2.98, 12.78, 22.62], [1.0, 2.73, 22.77], [0.98, 7.21, 23.02], [1.0, 11.5, 24.17], [2.97, 1.55, 24.1], [2.93, 10.56, 25.73], [1.0, 0.49, 25.65], [2.38, 12.47, 26.91], [6.87, 6.17, 6.62], [4.91, 7.31, 7.01], [6.87, 3.99, 6.92], [6.87, 8.26, 8.7], [4.91, 4.75, 8.43], [4.91, 0.52, 9.76], [4.91, 9.41, 10.06], [6.87, 6.09, 10.15], [6.88, 12.85, 10.14], [4.91, 2.71, 10.2], [4.91, 7.27, 10.95], [4.91, 11.58, 11.68], [6.88, 1.8, 11.77], [6.88, 6.09, 12.49], [6.88, 10.66, 13.21], [4.91, 0.51, 13.27], [4.91, 7.21, 13.29], [6.88, 3.96, 13.34], [6.88, 12.78, 14.07], [6.88, 8.49, 14.81], [4.91, 4.91, 14.86], [4.91, 0.62, 15.6], [4.91, 9.43, 16.33], [6.88, 6.18, 16.38], [6.88, 12.88, 16.41], [4.91, 2.73, 16.46], [4.91, 7.32, 17.18], [4.91, 11.6, 17.92], [6.88, 1.79, 17.98], [6.88, 6.08, 18.72], [6.88, 10.66, 19.44], [4.91, 0.51, 19.49], [4.91, 7.21, 19.52], [6.88, 3.96, 19.57], [6.87, 12.8, 20.27], [6.87, 8.49, 20.99], [4.91, 4.91, 21.09], [4.92, 0.61, 21.81], [4.92, 9.42, 22.58], [6.87, 6.15, 22.67], [6.88, 12.79, 22.62], [4.93, 2.73, 22.76], [4.91, 7.23, 23.03], [4.93, 11.5, 24.28], [6.89, 1.56, 24.1], [6.94, 10.56, 25.73], [4.93, 0.54, 25.64], [7.5, 12.47, 26.91], [1.02, 7.51, 38.18], [7.58, 8.25, 35.75], [1.04, 7.51, 33.41], [7.59, 8.25, 31.06], [1.02, 7.66, 28.6], [7.57, 9.75, 38.18], [6.27, 10.48, 35.75], [7.59, 9.74, 33.41], [6.3, 10.46, 31.09], [7.52, 9.79, 27.99], [3.64, 7.51, 38.18], [2.34, 8.25, 35.75], [3.66, 7.51, 33.41], [2.33, 8.25, 31.05], [3.63, 7.56, 28.65], [2.33, 9.75, 38.18], [1.03, 10.48, 35.75], [2.35, 9.74, 33.41], [1.03, 10.44, 31.1], [2.39, 9.79, 28.0], [1.02, 11.98, 38.18], [7.58, 12.72, 35.75], [1.04, 11.97, 33.41], [7.58, 12.73, 31.14], [1.02, 11.89, 28.95], [7.57, 0.81, 38.18], [6.27, 1.55, 35.75], [7.59, 0.81, 33.41], [6.26, 1.57, 31.05], [7.53, 0.86, 28.68], [6.26, 7.51, 38.18], [4.96, 8.25, 35.75], [6.28, 7.51, 33.41], [4.96, 8.25, 31.09], [6.28, 7.57, 28.66], [4.95, 9.75, 38.18], [3.65, 10.48, 35.75], [4.97, 9.74, 33.41], [3.63, 10.46, 31.1], [4.95, 9.74, 28.78], [3.64, 11.98, 38.18], [2.34, 12.72, 35.75], [3.66, 11.97, 33.41], [2.35, 12.73, 31.14], [3.69, 11.99, 28.91], [2.33, 0.81, 38.18], [1.03, 1.55, 35.75], [2.35, 0.81, 33.41], [1.03, 1.56, 30.93], [2.38, 0.86, 28.68], [1.02, 3.05, 38.18], [7.58, 3.78, 35.75], [1.04, 3.04, 33.41], [7.58, 3.79, 31.07], [1.03, 3.09, 28.64], [7.57, 5.28, 38.18], [6.27, 6.02, 35.75], [7.59, 5.28, 33.41], [6.27, 6.02, 31.05], [7.58, 5.33, 28.59], [6.26, 11.98, 38.18], [4.96, 12.72, 35.75], [6.28, 11.97, 33.41], [4.96, 12.75, 31.12], [6.21, 11.99, 28.92], [4.95, 0.81, 38.18], [3.65, 1.55, 35.75], [4.97, 0.81, 33.41], [3.66, 1.57, 31.06], [4.96, 0.8, 28.04], [3.64, 3.05, 38.18], [2.34, 3.78, 35.75], [3.66, 3.04, 33.41], [2.34, 3.79, 31.06], [3.67, 3.07, 28.6], [2.33, 5.28, 38.18], [1.03, 6.02, 35.75], [2.35, 5.28, 33.41], [1.03, 6.03, 31.02], [2.33, 5.33, 28.59], [6.26, 3.05, 38.18], [4.96, 3.78, 35.75], [6.28, 3.04, 33.41], [4.96, 3.79, 31.01], [6.25, 3.07, 28.6], [4.95, 5.28, 38.18], [3.65, 6.02, 35.75], [4.97, 5.28, 33.41], [3.65, 6.02, 31.05], [4.96, 5.32, 28.6]], "relaxed_positions_A": [[2.94, 6.17, 6.62], [0.98, 7.31, 7.01], [2.94, 3.99, 6.92], [2.94, 8.26, 8.7], [0.98, 4.75, 8.43], [0.98, 0.52, 9.76], [0.98, 9.41, 10.06], [2.94, 6.09, 10.15], [2.95, 12.85, 10.14], [0.98, 2.71, 10.2], [0.98, 7.27, 10.95], [0.98, 11.58, 11.68], [2.95, 1.8, 11.77], [2.95, 6.09, 12.49], [2.95, 10.66, 13.21], [0.98, 0.51, 13.27], [0.98, 7.21, 13.29], [2.95, 3.96, 13.34], [2.95, 12.78, 14.07], [2.95, 8.49, 14.81], [0.98, 4.91, 14.86], [0.98, 0.62, 15.6], [0.98, 9.43, 16.33], [2.95, 6.18, 16.38], [2.95, 12.88, 16.41], [0.98, 2.73, 16.46], [0.98, 7.32, 17.18], [0.98, 11.6, 17.92], [2.95, 1.79, 17.98], [2.95, 6.08, 18.72], [2.95, 10.66, 19.44], [0.98, 0.51, 19.49], [0.98, 7.21, 19.52], [2.95, 3.96, 19.57], [2.95, 12.79, 20.28], [2.96, 8.5, 21.03], [0.98, 4.89, 21.1], [0.99, 0.59, 21.82], [0.98, 9.4, 22.55], [2.95, 6.16, 22.67], [2.98, 12.8, 22.62], [0.99, 2.72, 22.74], [0.98, 7.21, 23.03], [0.99, 11.51, 24.2], [2.97, 1.57, 24.11], [2.9, 10.56, 25.74], [1.0, 0.52, 25.63], [2.4, 12.5, 26.86], [6.87, 6.17, 6.62], [4.91, 7.31, 7.01], [6.87, 3.99, 6.92], [6.87, 8.26, 8.7], [4.91, 4.75, 8.43], [4.91, 0.52, 9.76], [4.91, 9.41, 10.06], [6.87, 6.09, 10.15], [6.88, 12.85, 10.14], [4.91, 2.71, 10.2], [4.91, 7.27, 10.95], [4.91, 11.58, 11.68], [6.88, 1.8, 11.77], [6.88, 6.09, 12.49], [6.88, 10.66, 13.21], [4.91, 0.51, 13.27], [4.91, 7.21, 13.29], [6.88, 3.96, 13.34], [6.88, 12.78, 14.07], [6.88, 8.49, 14.81], [4.91, 4.91, 14.86], [4.91, 0.62, 15.6], [4.91, 9.43, 16.33], [6.88, 6.18, 16.38], [6.88, 12.88, 16.41], [4.91, 2.73, 16.46], [4.91, 7.32, 17.18], [4.91, 11.6, 17.92], [6.88, 1.79, 17.98], [6.88, 6.08, 18.72], [6.88, 10.66, 19.44], [4.91, 0.51, 19.49], [4.91, 7.21, 19.52], [6.88, 3.96, 19.57], [6.88, 12.79, 20.28], [6.87, 8.5, 21.03], [4.91, 4.9, 21.1], [4.92, 0.58, 21.82], [4.91, 9.44, 22.59], [6.87, 6.16, 22.67], [6.87, 12.8, 22.62], [4.92, 2.71, 22.72], [4.91, 7.24, 23.04], [4.93, 11.52, 24.37], [6.88, 1.57, 24.11], [6.95, 10.57, 25.75], [4.92, 0.57, 25.65], [7.48, 12.49, 26.87], [1.0, 7.51, 38.17], [7.56, 8.25, 35.75], [1.02, 7.51, 33.41], [7.58, 8.24, 31.04], [1.02, 7.58, 28.63], [7.55, 9.75, 38.17], [6.25, 10.48, 35.75], [7.57, 9.74, 33.41], [6.28, 10.45, 31.06], [7.53, 9.78, 28.24], [3.62, 7.51, 38.17], [2.32, 8.25, 35.75], [3.64, 7.51, 33.41], [2.32, 8.24, 31.04], [3.63, 7.54, 28.66], [2.31, 9.75, 38.17], [1.01, 10.48, 35.75], [2.33, 9.74, 33.41], [1.02, 10.44, 31.04], [2.36, 9.78, 28.22], [1.0, 11.98, 38.17], [7.56, 12.72, 35.75], [1.02, 11.98, 33.41], [7.56, 12.72, 31.12], [1.02, 11.93, 28.91], [7.55, 0.81, 38.17], [6.25, 1.55, 35.75], [7.57, 0.81, 33.41], [6.24, 1.56, 31.03], [7.55, 0.85, 28.73], [6.24, 7.51, 38.17], [4.94, 8.25, 35.75], [6.26, 7.51, 33.41], [4.95, 8.24, 31.07], [6.27, 7.54, 28.66], [4.93, 9.75, 38.17], [3.63, 10.48, 35.75], [4.95, 9.74, 33.41], [3.62, 10.45, 31.06], [4.95, 9.73, 28.75], [3.62, 11.98, 38.17], [2.32, 12.72, 35.75], [3.64, 11.98, 33.41], [2.34, 12.72, 31.12], [3.69, 11.98, 28.88], [2.31, 0.81, 38.17], [1.01, 1.55, 35.75], [2.33, 0.81, 33.41], [1.02, 1.56, 31.03], [2.35, 0.85, 28.73], [1.0, 3.05, 38.17], [7.56, 3.78, 35.75], [1.02, 3.04, 33.41], [7.57, 3.79, 31.06], [1.02, 3.08, 28.67], [7.55, 5.28, 38.17], [6.25, 6.02, 35.75], [7.57, 5.28, 33.41], [6.26, 6.02, 31.05], [7.57, 5.31, 28.65], [6.24, 11.98, 38.17], [4.94, 12.72, 35.75], [6.26, 11.98, 33.41], [4.95, 12.73, 31.12], [6.21, 11.98, 28.89], [4.93, 0.81, 38.17], [3.63, 1.55, 35.75], [4.95, 0.81, 33.41], [3.66, 1.56, 31.02], [4.95, 0.8, 28.23], [3.62, 3.05, 38.17], [2.32, 3.78, 35.75], [3.64, 3.04, 33.41], [2.33, 3.79, 31.06], [3.65, 3.06, 28.68], [2.31, 5.28, 38.17], [1.01, 6.02, 35.75], [2.33, 5.28, 33.41], [1.02, 6.02, 31.03], [2.33, 5.31, 28.65], [6.24, 3.05, 38.17], [4.94, 3.78, 35.75], [6.26, 3.04, 33.41], [4.95, 3.79, 31.04], [6.25, 3.06, 28.68], [4.93, 5.28, 38.17], [3.63, 6.02, 35.75], [4.95, 5.28, 33.41], [3.64, 6.02, 31.05], [4.95, 5.3, 28.65]], "largest_force_eV_per_A": 0.008}, "notes_on_the_results": {"known_limit": "Against measurements of liquid metals on crystals with a gap, this method's works of separation did worse than predicting no change. They are those of ideal, clean faces, and can be many times the measured ones, above all on diamond, SiC and nitrides. ", "warnings": ["YCuS₂'s bare levels, and so the dipole, are those of its partly filled plane, and may be far from a real surface's. So may the line-up, where the crystals hardly bond.", "The crystals have begun to react or mix, and the values include that. These atoms have lost at least half of their shortest bonds to their own crystal, and are bonded to the other: 1 S of YCuS₂ (from Cu to Zn)."]}, "run_times": ["structure search with the learned potential PET-MAD and D3 (186 atoms): 250 s on 16 vCPUs (AMD EPYC).", "r²SCAN+rVV10 potentials and edges of a bulk crystal in our DFT code (16 atoms): 5 s on 16 vCPUs (AMD EPYC).", "HSE06 band edges of a bulk crystal in our DFT code (16 atoms): 10 s on 16 vCPUs (AMD EPYC).", "r²SCAN+rVV10 relaxation of a slab in our DFT code, 3 runs (90 to 186 atoms): 96 to 898 s each on 16 vCPUs (Intel Xeon).", "r²SCAN+rVV10 single point of a slab in our DFT code (186 atoms): 517 s on 60 vCPUs (AMD EPYC).", "r²SCAN+rVV10 single point of a slab in our DFT code, 2 runs (90 to 96 atoms): 77 to 100 s each on 16 vCPUs (AMD EPYC)."]}